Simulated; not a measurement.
{"subject": "Diffusion of Hf along the (11-22)[1-100] symmetric tilt boundary of Ru (hcp)", "series": ["Solutes and the host's own atoms diffusing along the (11-22)[1-100] symmetric tilt boundary of Ru (hcp), in which the moving element changes", "Diffusion of Hf along grain boundaries of Ru (hcp), in which the boundary changes", "Diffusion of Hf along the (11-22)[1-100] symmetric tilt boundary of metals, in which the host changes"], "method": "Plane-wave PAW r²SCAN, at a cutoff of 450 eV, with no spin–orbit coupling, zero-point energy, tunnelling or entropy. The periodic cell has 176 sites and one defect, 10.1 Å from its images. Its size is fixed, as are the atoms at its second boundary, 12.7 Å away. The perfect crystal's cell has 96 sites, and meshes that are about as dense. A learned potential proposed the defect's forms and the hops between them, some of several atoms at once, within about 4.5 Å of the boundary. An optimiser of ours then relaxed on r²SCAN's forces the forms that might be lowest, and the forms and saddles of the lowest routes, aiming at 0.03 eV/Å, on 4 k-points and with a Gaussian smearing of 0.25 eV. Those runs had no spin. It passed by those of the host's hops that the potential, corrected by the case's DFT results, put about 0.3 eV or more under their route's top. Hops in which atoms pass from site to site in a ring round the cell were left out. Each relaxed hop was traced from end to end, in steps that move no atom by more than about 1 Å, so a short one may have no points but its ends and its top. No frequencies were calculated. Each energy is a single point on 25 k-points, with a search for lower electronic states, extrapolated from a smearing of 0.15 eV. There the program solves a few k-points and interpolates to the rest, and the search's trials take a coarser mesh. The other methods are such single points on r²SCAN's deciding structures, on 25 k-points, scaled to their own volume of Ru: PBEsol (360 eV, lengths × 0.9954) and RPBE (360 eV, lengths × 1.0116). Lengths, charges and moments are r²SCAN's. A route is a chain of hops that carries Hf on without end, at least partly along the named direction, and its migration barrier is its highest point over that defect's lowest form. A guest and its vacancy or extra atom travel together, within about half the cell's width, so routes on which they part are left out. Each activation energy counts from the lowest state in its own cell, so where the boundary binds the mover it can have a higher one than the crystal and still carry more. An activation energy adds the cost of forming that defect from the lowest state of Hf in the same cell, with the host's atoms taken from or given to the perfect crystal.", "known_errors": "In random cases without a gap, a second search, twice as hard and on another potential, changed the easiest direction's value by 0.03 eV on average (2% of the mean value), and by over 0.1 eV in 4 of 32, and the other direction's by 0.02 eV on average (1% of the mean value), and by over 0.1 eV in 3 of 32. In tests, mostly of metals' grain boundaries, a new search in a cell of about twice the area changed the easiest direction's value by 0.15 eV on average (8% of the mean value), and by over 0.1 eV in 7 of 12, and the other direction's by 0.13 eV on average (6% of the mean value), and by over 0.1 eV in 3 of 11. One ordered boundary or interface at 0 K isn't a real one, which is more disordered and has many routes.", "lab_check": "This sort missed its lab check, of activation energies in metals. Differences between guests in one metal were off by 0.41 eV, or 148% of their measured size. Differences between metals' self-diffusion were off by 0.50 eV, or 54% of their measured size. Most guests' measurements are of the triple product, which includes segregation, and were compared with the route's top over the guest in the perfect crystal. The median of three of our higher-energy boundaries stood for a polycrystal. Each was taken in its easiest direction, though a real polycrystal needs the harder ones too.", "clean_boundary": {"method": "r²SCAN", "crystal": "hcp", "disorientation_deg": 64.8, "energy_J_m2": 0.768, "excess_volume_A": 0.13, "work_of_separation_J_m2": 6.07, "roomiest_hole_radius_A": 2.03, "roomiest_hole_radius_in_the_bulk_A": 1.89, "repeat_in_coincidence_cells": 1, "found_by": "A search of 2,347 trials on interatomic potentials, ranked by the learned PET-MAD, varied the grains' slide, the boundary's number of atoms and its repeat, at the crystal's composition. r²SCAN relaxed the lowest candidates, and this is the lowest of those that ended soundly, or the simplest that ties with it."}, "in_the_perfect_crystal": [{"defect": "Hf on a site", "searched": {"PET-MAD": {"starts": 5, "forms": 1}, "r²SCAN": {"forms": 1}}, "forms": [{"form": "A", "Hf": {"neighbours_A": {"Ru": [2.71, 2.71, 2.71, 2.71, 2.71, 2.71, 2.76, 2.76, 2.76, 2.76, 2.76, 2.76]}, "next_atom_beyond_those_A": 3.77, "Voronoi_volume_A3": 14.4, "from_the_nearest_Ru_site_A": 0.0, "Bader_charge_e": 1.61}, "over_the_lowest_form_eV": {"r²SCAN": 0.0}}], "lowest_form_over_the_lowest_state_of_Hf_here_eV": {"r²SCAN": 0.0, "PBEsol": 0.0, "RPBE": 0.0}}, {"defect": "Hf in place of Ru, with one Ru vacancy", "searched": {"PET-MAD": {"starts": 40, "forms": 9, "paths": 36}, "r²SCAN": {"forms": 4, "paths": 3}}, "forms": [{"form": "A", "Hf": {"neighbours_A": {"Ru": [2.64, 2.65, 2.67, 2.67, 2.76, 2.76, 2.78, 2.84, 2.84, 2.85, 2.85]}, "next_atom_beyond_those_A": 3.61, "Voronoi_volume_A3": 16.2, "from_the_nearest_Ru_site_A": 0.22, "Bader_charge_e": 1.63}, "emptiest_Ru_site_before_it_was_emptied": {"neighbours_A": {"Ru": [2.64, 2.64, 2.64, 2.64, 2.64, 2.64, 2.7, 2.7, 2.7, 2.7, 2.7, 2.7]}, "next_atom_beyond_those_A": 3.78, "Voronoi_volume_A3": 13.5}, "nearest_atom_to_that_site_now_A": 2.42, "Hf_to_that_A": 2.42, "over_the_lowest_form_eV": {"r²SCAN": 0.0}}, {"form": "B", "Hf": {"neighbours_A": {"Ru": [2.65, 2.65, 2.68, 2.71, 2.71, 2.71, 2.78, 2.78, 2.83, 2.84, 2.95]}, "next_atom_beyond_those_A": 3.59, "Voronoi_volume_A3": 16.0, "from_the_nearest_Ru_site_A": 0.2, "Bader_charge_e": 1.62}, "emptiest_Ru_site_before_it_was_emptied": {"neighbours_A": {"Ru": [2.64, 2.64, 2.64, 2.64, 2.64, 2.64, 2.7, 2.7, 2.7, 2.7, 2.7, 2.7]}, "next_atom_beyond_those_A": 3.78, "Voronoi_volume_A3": 13.5}, "nearest_atom_to_that_site_now_A": 2.5, "Hf_to_that_A": 2.5, "over_the_lowest_form_eV": {"r²SCAN": 0.09}}, {"form": "C", "Hf": {"neighbours_A": {"Ru": [2.7, 2.7, 2.7, 2.7, 2.71, 2.71, 2.76, 2.76, 2.76, 2.76, 2.76, 2.76]}, "next_atom_beyond_those_A": 3.77, "Voronoi_volume_A3": 14.4, "from_the_nearest_Ru_site_A": 0.01, "Bader_charge_e": 1.61}, "emptiest_Ru_site_before_it_was_emptied": {"neighbours_A": {"Ru": [2.64, 2.64, 2.64, 2.64, 2.64, 2.64, 2.7, 2.7, 2.7, 2.7, 2.7, 2.7]}, "next_atom_beyond_those_A": 3.78, "Voronoi_volume_A3": 13.5}, "nearest_atom_to_that_site_now_A": 2.61, "Hf_to_that_A": 4.68, "over_the_lowest_form_eV": {"r²SCAN": 0.32}}], "lowest_form_over_the_lowest_state_of_Hf_here_eV": {"r²SCAN": 2.51, "PBEsol": 2.69, "RPBE": 2.34}, "main_hops": [{"hop": 1, "between_forms": ["B", "B"], "atoms_that_move_A": [["Hf", 2.3]], "Hf_at_the_top": {"neighbours_A": {"Ru": [2.47, 2.51, 2.51, 2.56, 2.92, 2.92, 2.93, 2.93]}, "next_atom_beyond_those_A": 3.5, "Voronoi_volume_A3": 17.7, "Bader_charge_e": 1.61}, "top_over_its_two_ends_eV": {"r²SCAN": [1.02, 1.02]}, "top_over_the_lowest_form_eV": {"r²SCAN": 1.11}}, {"hop": 2, "between_forms": ["B", "one that isn't listed"], "atoms_that_move_A": [["Ru", 2.64]], "Ru_at_the_top": {"neighbours_A": {"Ru": [2.4, 2.45, 2.45, 2.55, 2.8, 2.8, 2.89, 2.89]}, "next_atom_beyond_those_A": 3.36, "Voronoi_volume_A3": 16.8, "Bader_charge_e": 0.04}, "top_over_the_lowest_form_eV": {"r²SCAN": 2.29}}, {"hop": 3, "between_forms": ["B", "C"], "atoms_that_move_A": [["Ru", 2.61]], "Ru_at_the_top": {"neighbours_A": {"Ru": [2.39, 2.44, 2.44, 2.55, 2.81, 2.81, 2.82, 2.82]}, "next_atom_beyond_those_A": 3.48, "Voronoi_volume_A3": 16.7, "Bader_charge_e": 0.04}, "top_over_its_two_ends_eV": {"r²SCAN": [2.27, 2.04]}, "top_over_the_lowest_form_eV": {"r²SCAN": 2.36}}], "lowest_route_in_any_direction": {"hops_in_a_repeat": 6, "repeat_A": 2.7, "highest_hop": 3, "migration_barrier_eV": {"r²SCAN": 2.36, "PBEsol": 2.42, "RPBE": 2.16}}}, {"defect": "Hf as an interstitial, or on a site beside an interstitial Ru atom", "not_calculated": "The learned potential put this defect's forms, and any routes that it found, over 1 eV above another's."}], "at_the_boundary": [{"defect": "Hf on a site", "searched": {"PET-MAD": {"starts": 20, "forms": 4}, "r²SCAN": {"forms": 2}}, "forms": [{"form": "A", "Hf": {"height_A": 0.0, "neighbours_A": {"Ru": [2.69, 2.76, 2.76, 2.76, 2.76, 2.76, 2.76, 2.76, 2.76, 2.8, 2.82, 2.82]}, "next_atom_beyond_those_A": 3.72, "Voronoi_volume_A3": 15.2, "from_the_nearest_Ru_site_A": 0.09, "Bader_charge_e": 1.64}, "over_the_lowest_form_eV": {"r²SCAN": 0.0}}], "lowest_form_over_the_lowest_state_of_Hf_here_eV": {"r²SCAN": 0.0, "PBEsol": 0.0, "RPBE": 0.0}}, {"defect": "Hf in place of Ru, with one Ru vacancy", "searched": {"PET-MAD": {"starts": 164, "forms": 133, "paths": 428}, "r²SCAN": {"forms": 14, "paths": 9, "further_tops_looked_at": 5}}, "forms": [{"form": "A", "Hf": {"height_A": 0.04, "neighbours_A": {"Ru": [2.56, 2.59, 2.66, 2.87, 2.9, 2.92, 2.95]}, "next_atom_beyond_those_A": 3.25, "Voronoi_volume_A3": 18.7, "from_the_nearest_Ru_site_A": 1.22, "Bader_charge_e": 1.69}, "emptiest_Ru_site_before_it_was_emptied": {"height_A": 1.25, "neighbours_A": {"Ru": [2.5, 2.61, 2.63, 2.65, 2.65, 2.67, 2.67, 2.67, 2.68, 2.75, 2.76]}, "next_atom_beyond_those_A": 3.64, "Voronoi_volume_A3": 13.8}, "nearest_atom_to_that_site_now_A": 1.29, "Hf_to_that_A": 1.29, "over_the_lowest_form_eV": {"r²SCAN": 0.0}}, {"form": "B", "Hf": {"height_A": 1.1, "neighbours_A": {"Ru": [2.52, 2.61, 2.71, 2.76, 2.77, 2.8, 2.8, 2.81, 2.85, 2.89]}, "next_atom_beyond_those_A": 3.36, "Voronoi_volume_A3": 16.7, "from_the_nearest_Ru_site_A": 0.26, "Bader_charge_e": 1.61}, "emptiest_Ru_site_before_it_was_emptied": {"height_A": 0.0, "neighbours_A": {"Ru": [2.65, 2.65, 2.67, 2.67, 2.69, 2.69, 2.73, 2.73, 2.75, 2.75, 2.76, 2.76]}, "next_atom_beyond_those_A": 3.81, "Voronoi_volume_A3": 14.2}, "nearest_atom_to_that_site_now_A": 2.43, "Hf_to_that_A": 2.43, "over_the_lowest_form_eV": {"r²SCAN": 0.94}}, {"form": "C", "Hf": {"height_A": 1.2, "neighbours_A": {"Ru": [2.55, 2.69, 2.7, 2.71, 2.72, 2.73, 2.74, 2.75, 2.76, 2.77, 2.81]}, "next_atom_beyond_those_A": 3.57, "Voronoi_volume_A3": 14.9, "from_the_nearest_Ru_site_A": 0.06, "Bader_charge_e": 1.58}, "emptiest_Ru_site_before_it_was_emptied": {"height_A": 1.25, "neighbours_A": {"Ru": [2.5, 2.61, 2.63, 2.65, 2.65, 2.67, 2.67, 2.67, 2.68, 2.75, 2.76]}, "next_atom_beyond_those_A": 3.64, "Voronoi_volume_A3": 13.8}, "nearest_atom_to_that_site_now_A": 2.32, "Hf_to_that_A": 3.61, "over_the_lowest_form_eV": {"r²SCAN": 1.1}}], "lowest_form_over_the_lowest_state_of_Hf_here_eV": {"r²SCAN": 1.73, "PBEsol": 1.8, "RPBE": 1.58}, "main_hops": [{"hop": 1, "between_forms": ["A", "one that isn't listed"], "atoms_that_move_A": [["Ru", 2.57], ["Hf", 1.24]], "Hf_at_the_top": {"height_A": 1.11, "neighbours_A": {"Ru": [2.53, 2.63, 2.65, 2.75, 2.77, 2.78, 2.78, 2.78, 2.81, 2.82, 2.84]}, "next_atom_beyond_those_A": 3.35, "Voronoi_volume_A3": 15.2, "Bader_charge_e": 1.59}, "top_over_the_lowest_form_eV": {"r²SCAN": 1.91}}, {"hop": 2, "between_forms": ["A", "C"], "atoms_that_move_A": [["Ru", 2.62], ["Hf", 1.24]], "Hf_at_the_top": {"height_A": 1.07, "neighbours_A": {"Ru": [2.55, 2.63, 2.67, 2.72, 2.72, 2.74, 2.79, 2.8, 2.82, 2.84, 2.89]}, "next_atom_beyond_those_A": 3.42, "Voronoi_volume_A3": 15.3, "Bader_charge_e": 1.6}, "top_over_its_two_ends_eV": {"r²SCAN": [1.97, 0.87]}, "top_over_the_lowest_form_eV": {"r²SCAN": 1.97}}, {"hop": 3, "between_forms": ["B", "C"], "atoms_that_move_A": [["Ru", 2.72]], "Ru_at_the_top": {"height_A": 0.6, "neighbours_A": {"Ru": [2.34, 2.45, 2.54, 2.74, 2.79, 2.97], "Hf": [2.9]}, "next_atom_beyond_those_A": 3.01, "Voronoi_volume_A3": 17.6, "Bader_charge_e": 0.01}, "top_over_its_two_ends_eV": {"r²SCAN": [1.55, 1.4]}, "top_over_the_lowest_form_eV": {"r²SCAN": 2.49}}], "lowest_route_along_[1-100]": {"hops_in_a_repeat": 18, "repeat_A": {"[1-100]": 4.68, "[11-2-3]": 5.05}, "highest_hop": 3, "migration_barrier_eV": {"r²SCAN": 2.49, "PBEsol": 2.67, "RPBE": 2.37}}, "lowest_route_along_[11-2-3]": {"hops_in_a_repeat": 10, "repeat_A": {"[1-100]": 0.0, "[11-2-3]": 5.05}, "highest_hop": 2, "migration_barrier_eV": {"r²SCAN": 1.97, "PBEsol": 2.08, "RPBE": 1.87}}}, {"defect": "Hf as an interstitial, or on a site beside an interstitial Ru atom", "not_calculated": "The learned potential put this defect's forms, and any routes that it found, over 1 eV above another's."}], "result": {"in the perfect crystal": {"carried_in_r²SCAN_by": "Hf in place of Ru, with one Ru vacancy", "activation_energy_eV": {"r²SCAN": 4.86, "PBEsol": 5.12, "RPBE": 4.51}}, "along [1-100]": {"carried_in_r²SCAN_by": "Hf in place of Ru, with one Ru vacancy", "activation_energy_eV": {"r²SCAN": 4.23, "PBEsol": 4.48, "RPBE": 3.95}}, "along [11-2-3]": {"carried_in_r²SCAN_by": "Hf in place of Ru, with one Ru vacancy", "activation_energy_eV": {"r²SCAN": 3.7, "PBEsol": 3.89, "RPBE": 3.45}}, "segregation_energy_eV_negative_if_bound": {"r²SCAN": -0.54, "PBEsol": -0.57, "RPBE": -0.52}, "easiest_top_over_the_lowest_state_in_the_perfect_crystal_eV": {"r²SCAN": 3.16, "PBEsol": 3.31, "RPBE": 2.93}, "easiest_direction_less_the_perfect_crystal_eV": {"r²SCAN": -1.16, "PBEsol": -1.23, "RPBE": -1.06}, "agreement": "The methods agree on the sign. In r²SCAN, PBEsol and RPBE the activation energy is lower along the boundary. They span 0.17 eV, or 14% of the largest.", "with_the_segregation_energy_counted": {"about": "That difference plus the segregation energy is the change in the activation energy of the flux of Hf, while it's dilute and in equilibrium with the perfect crystal. A strongly bound one soon fills its sites, and then gains less.", "easiest_direction_less_the_perfect_crystal_eV": {"r²SCAN": -1.7, "PBEsol": -1.8, "RPBE": -1.58}, "agreement": "The methods agree on the sign. In r²SCAN, PBEsol and RPBE that flux has a lower activation energy along the boundary. They span 0.22 eV, or 12% of the largest."}, "log10_rates": {"about": "The common logarithm of (kT/h) exp(−E/kT), per second, with that activation energy as E. The prefactor is assumed, and entropies and correlation are left out, so it may be off by a few powers of ten.", "at_100_C": {"easiest direction": {"r²SCAN": -37.1, "PBEsol": -39.6, "RPBE": -33.7, "spread": 5.9}, "perfect crystal": {"r²SCAN": -52.7, "PBEsol": -56.3, "RPBE": -48.0, "spread": 8.3}}, "at_400_C": {"easiest direction": {"r²SCAN": -14.6, "PBEsol": -16.0, "RPBE": -12.7, "spread": 3.3}, "perfect crystal": {"r²SCAN": -23.2, "PBEsol": -25.2, "RPBE": -20.6, "spread": 4.6}}}}, "structures": {"of": "Hf in place of Ru, with one Ru vacancy, at the boundary, relaxed in r²SCAN", "cell_A": [[9.3673, 5.0477, 0.0], [0.0, 10.0955, 0.0], [0.0, 0.0, 25.3809]], "boundary_at_z_A": 12.69, "symbols": "Ru Ru Ru Ru Ru Ru Ru Ru Ru Ru Ru Ru Ru Ru Ru Ru Ru Ru Ru Ru Ru Ru Ru Ru Ru Ru Ru Ru Ru Ru Ru Ru Ru Ru Ru Ru Ru Ru Ru Ru Ru Ru Ru Ru Ru Ru Ru Ru Ru Ru Ru Ru Ru Ru Ru Ru Ru Ru Ru Ru Ru Ru Ru Ru Ru Ru Ru Ru Ru Ru Ru Ru Ru Ru Ru Ru Ru Ru Ru Ru Ru Ru Ru Ru Ru Ru Ru Ru Ru Ru Ru Ru Ru Ru Ru Ru Ru Ru Ru Ru Ru Ru Ru Ru Ru Ru Ru Ru Ru Ru Ru Ru Ru Ru Ru Ru Ru Ru Ru Ru Ru Ru Ru Ru Ru Ru Ru Ru Ru Ru Ru Ru Ru Ru Ru Ru Ru Ru Ru Ru Ru Ru Ru Ru Ru Ru Ru Ru Ru Ru Ru Ru Ru Ru Ru Ru Ru Ru Ru Ru Ru Ru Ru Ru Ru Ru Ru Ru Ru Ru Ru Ru Ru Ru Hf", "lowest_form_A": [[0.76, 2.33, 0.0], [1.58, 4.86, 0.0], [3.11, 3.06, 1.25], [3.92, 0.54, 1.25], [3.11, 3.06, 24.13], [3.92, 0.54, 24.13], [0.76, 7.38, 0.0], [1.58, 9.9, 0.0], [3.11, 8.11, 1.25], [3.92, 5.59, 1.25], [3.11, 8.11, 24.13], [3.92, 5.59, 24.13], [5.45, 7.38, 0.0], [6.26, 9.9, 0.0], [7.79, 8.11, 1.25], [8.6, 5.59, 1.25], [7.79, 8.11, 24.13], [8.6, 5.59, 24.13], [5.45, 12.43, 0.0], [6.26, 14.95, 0.0], [7.79, 13.16, 1.25], [8.6, 10.64, 1.25], [7.79, 13.16, 24.13], [8.6, 10.64, 24.13], [1.58, 1.25, 2.33], [0.76, 3.77, 2.33], [3.91, 1.97, 3.51], [3.12, 4.5, 3.51], [1.56, 2.69, 4.63], [0.79, 0.17, 4.63], [3.9, 3.43, 5.79], [3.12, 0.91, 5.79], [0.78, 1.62, 6.91], [1.56, 4.14, 6.92], [3.12, 2.35, 8.09], [3.9, 4.87, 8.08], [0.8, 3.07, 9.24], [1.58, 0.56, 9.2], [3.9, 1.27, 10.38], [3.06, 3.77, 10.41], [0.74, 4.52, 11.42], [4.04, 2.7, 12.69], [3.19, 0.1, 12.69], [0.73, 4.53, 13.96], [3.06, 3.77, 14.97], [3.9, 1.27, 15.0], [0.8, 3.07, 16.14], [1.57, 0.56, 16.18], [3.12, 2.35, 17.29], [3.9, 4.87, 17.3], [0.78, 1.62, 18.47], [1.56, 4.14, 18.46], [3.9, 3.43, 19.59], [3.12, 0.91, 19.59], [1.56, 2.69, 20.75], [0.78, 0.17, 20.75], [3.91, 1.97, 21.87], [3.12, 4.5, 21.87], [0.76, 3.77, 23.05], [1.58, 1.25, 23.06], [1.58, 6.3, 2.33], [0.76, 8.82, 2.33], [3.9, 7.02, 3.51], [3.12, 9.54, 3.51], [1.56, 7.74, 4.63], [0.78, 5.22, 4.63], [3.9, 8.48, 5.78], [3.12, 5.94, 5.8], [0.79, 6.67, 6.92], [1.56, 9.2, 6.94], [3.13, 7.4, 8.07], [3.9, 9.93, 8.07], [0.78, 8.12, 9.19], [1.57, 5.58, 9.2], [3.91, 6.3, 10.36], [3.11, 8.83, 10.36], [1.58, 7.02, 11.44], [0.81, 9.55, 11.46], [3.94, 7.7, 12.69], [3.1, 5.2, 12.69], [1.58, 7.02, 13.94], [0.8, 9.55, 13.92], [3.11, 8.83, 15.02], [3.91, 6.3, 15.02], [0.78, 8.12, 16.2], [1.57, 5.58, 16.18], [3.12, 7.4, 17.31], [3.9, 9.93, 17.31], [0.78, 6.67, 18.46], [1.56, 9.2, 18.44], [3.9, 8.48, 19.6], [3.12, 5.94, 19.58], [1.56, 7.74, 20.76], [0.78, 5.22, 20.75], [3.91, 7.02, 21.87], [3.12, 9.54, 21.87], [0.76, 8.82, 23.05], [1.58, 6.3, 23.05], [6.26, 6.3, 2.33], [5.45, 8.82, 2.33], [8.59, 7.02, 3.51], [7.8, 9.54, 3.51], [6.24, 7.74, 4.63], [5.46, 5.22, 4.63], [8.59, 8.48, 5.79], [7.81, 5.95, 5.79], [5.47, 6.66, 6.91], [6.25, 9.19, 6.91], [7.81, 7.4, 8.07], [8.6, 9.92, 8.06], [5.45, 8.12, 9.18], [6.27, 5.6, 9.2], [8.62, 6.33, 10.39], [7.79, 8.85, 10.35], [6.24, 7.03, 11.42], [5.46, 9.55, 11.44], [8.39, 7.85, 12.69], [7.79, 5.26, 12.69], [6.24, 7.03, 13.96], [5.46, 9.55, 13.94], [7.79, 8.85, 15.04], [8.62, 6.33, 15.0], [5.45, 8.12, 16.2], [6.27, 5.6, 16.19], [7.81, 7.4, 17.31], [8.6, 9.92, 17.32], [5.47, 6.66, 18.47], [6.25, 9.19, 18.47], [8.59, 8.48, 19.59], [7.81, 5.95, 19.59], [6.24, 7.74, 20.75], [5.46, 5.22, 20.76], [8.59, 7.02, 21.88], [7.8, 9.54, 21.87], [5.44, 8.82, 23.05], [6.26, 6.3, 23.06], [6.26, 11.34, 2.33], [5.45, 13.87, 2.33], [8.59, 12.07, 3.51], [7.8, 14.59, 3.51], [6.25, 12.79, 4.63], [5.47, 10.26, 4.63], [8.59, 13.53, 5.79], [7.81, 11.0, 5.79], [5.46, 11.71, 6.91], [6.25, 14.23, 6.91], [7.8, 12.44, 8.07], [8.59, 14.98, 8.07], [5.46, 13.18, 9.19], [6.22, 10.65, 9.2], [8.61, 11.38, 10.36], [7.81, 13.9, 10.36], [6.28, 12.09, 11.43], [5.47, 14.61, 11.44], [8.6, 12.83, 12.69], [7.77, 10.34, 12.69], [6.28, 12.09, 13.95], [5.47, 14.61, 13.94], [7.8, 13.9, 15.02], [8.61, 11.38, 15.02], [5.46, 13.18, 16.19], [6.22, 10.65, 16.18], [7.8, 12.44, 17.31], [8.59, 14.98, 17.31], [5.46, 11.71, 18.47], [6.25, 14.23, 18.47], [8.59, 13.53, 19.59], [7.81, 11.0, 19.59], [6.25, 12.79, 20.75], [5.47, 10.26, 20.75], [8.59, 12.07, 21.87], [7.8, 14.59, 21.87], [5.45, 13.87, 23.05], [6.26, 11.34, 23.06], [1.47, 2.04, 12.73]], "top_of_the_easiest_route_A": [[0.76, 2.33, 0.0], [1.58, 4.86, 0.0], [3.11, 3.06, 1.25], [3.92, 0.54, 1.25], [3.11, 3.06, 24.13], [3.92, 0.54, 24.13], [0.76, 7.38, 0.0], [1.58, 9.9, 0.0], [3.11, 8.11, 1.25], [3.92, 5.59, 1.25], [3.11, 8.11, 24.13], [3.92, 5.59, 24.13], [5.45, 7.38, 0.0], [6.26, 9.9, 0.0], [7.79, 8.11, 1.25], [8.6, 5.59, 1.25], [7.79, 8.11, 24.13], [8.6, 5.59, 24.13], [5.45, 12.43, 0.0], [6.26, 14.95, 0.0], [7.79, 13.16, 1.25], [8.6, 10.64, 1.25], [7.79, 13.16, 24.13], [8.6, 10.64, 24.13], [1.58, 1.25, 2.33], [0.77, 3.77, 2.33], [3.92, 1.97, 3.5], [3.13, 4.5, 3.51], [1.57, 2.69, 4.62], [0.8, 0.18, 4.63], [3.92, 3.43, 5.79], [3.14, 0.91, 5.78], [0.8, 1.63, 6.92], [1.58, 4.16, 6.9], [3.14, 2.35, 8.09], [3.94, 4.89, 8.04], [0.8, 3.1, 9.18], [1.59, 0.54, 9.21], [3.97, 1.27, 10.33], [3.18, 3.86, 10.32], [0.72, 4.62, 11.43], [4.03, 2.7, 12.69], [3.24, 0.11, 12.64], [0.77, 4.5, 13.94], [3.07, 3.79, 14.99], [3.85, 1.26, 14.99], [0.78, 3.03, 16.12], [1.56, 0.55, 16.26], [3.11, 2.34, 17.31], [3.88, 4.85, 17.3], [0.76, 1.61, 18.49], [1.54, 4.14, 18.46], [3.89, 3.42, 19.59], [3.11, 0.91, 19.6], [1.55, 2.68, 20.76], [0.77, 0.16, 20.76], [3.9, 1.97, 21.88], [3.11, 4.5, 21.87], [0.76, 3.77, 23.05], [1.58, 1.25, 23.06], [1.58, 6.3, 2.32], [0.77, 8.82, 2.33], [3.91, 7.02, 3.5], [3.13, 9.55, 3.51], [1.57, 7.75, 4.63], [0.79, 5.22, 4.62], [3.92, 8.48, 5.78], [3.14, 5.96, 5.79], [0.8, 6.68, 6.92], [1.58, 9.19, 6.92], [3.15, 7.41, 8.06], [3.92, 9.93, 8.07], [0.8, 8.13, 9.2], [1.59, 5.6, 9.18], [3.95, 6.34, 10.37], [3.14, 8.85, 10.36], [1.61, 7.05, 11.43], [0.87, 9.52, 11.7], [3.95, 7.72, 12.69], [3.11, 5.2, 12.7], [1.5, 7.07, 13.89], [1.22, 11.08, 13.86], [3.08, 8.82, 15.01], [3.89, 6.29, 15.02], [0.76, 8.11, 16.2], [1.56, 5.58, 16.18], [3.11, 7.4, 17.31], [3.88, 9.92, 17.32], [0.76, 6.67, 18.44], [1.55, 9.18, 18.48], [3.89, 8.47, 19.6], [3.1, 5.94, 19.59], [1.55, 7.74, 20.76], [0.77, 5.21, 20.76], [3.9, 7.02, 21.87], [3.11, 9.54, 21.88], [0.76, 8.82, 23.06], [1.58, 6.3, 23.06], [6.27, 6.3, 2.32], [5.45, 8.82, 2.32], [8.6, 7.02, 3.5], [7.81, 9.55, 3.51], [6.26, 7.74, 4.62], [5.48, 5.22, 4.62], [8.61, 8.48, 5.79], [7.82, 5.96, 5.79], [5.49, 6.67, 6.9], [6.26, 9.19, 6.9], [7.84, 7.41, 8.07], [8.6, 9.94, 8.06], [5.49, 8.12, 9.19], [6.29, 5.6, 9.19], [8.62, 6.29, 10.39], [7.84, 8.83, 10.37], [6.29, 7.03, 11.45], [5.5, 9.55, 11.43], [8.56, 7.75, 12.75], [7.82, 5.23, 12.71], [6.24, 7.03, 13.95], [5.45, 9.54, 13.94], [7.78, 8.85, 15.04], [8.48, 6.34, 15.1], [5.41, 8.12, 16.19], [6.22, 5.59, 16.2], [7.78, 7.4, 17.35], [8.58, 9.91, 17.32], [5.44, 6.66, 18.48], [6.23, 9.18, 18.47], [8.58, 8.48, 19.6], [7.79, 5.95, 19.6], [6.23, 7.74, 20.76], [5.45, 5.21, 20.76], [8.58, 7.02, 21.88], [7.8, 9.54, 21.88], [5.44, 8.82, 23.06], [6.26, 6.3, 23.06], [6.27, 11.35, 2.32], [5.45, 13.87, 2.33], [8.6, 12.07, 3.51], [7.81, 14.6, 3.51], [6.26, 12.79, 4.62], [5.48, 10.27, 4.62], [8.6, 13.53, 5.78], [7.82, 11.01, 5.78], [5.48, 11.72, 6.91], [6.26, 14.24, 6.9], [7.83, 12.46, 8.06], [8.61, 14.98, 8.08], [5.49, 13.19, 9.18], [6.28, 10.65, 9.19], [8.61, 11.4, 10.33], [7.83, 13.9, 10.39], [6.28, 12.09, 11.44], [5.49, 14.62, 11.45], [8.59, 12.8, 12.72], [7.78, 10.28, 12.68], [6.28, 12.07, 13.94], [5.47, 14.61, 13.95], [7.79, 13.88, 15.04], [8.61, 11.35, 15.01], [5.46, 13.16, 16.17], [6.21, 10.64, 16.18], [7.78, 12.43, 17.31], [8.57, 14.95, 17.32], [5.44, 11.71, 18.47], [6.23, 14.23, 18.47], [8.57, 13.52, 19.6], [7.79, 10.99, 19.6], [6.24, 12.78, 20.76], [5.46, 10.26, 20.76], [8.59, 12.06, 21.88], [7.79, 14.59, 21.88], [5.44, 13.87, 23.06], [6.26, 11.34, 23.06], [1.59, 2.14, 11.62]]}, "run_times": ["search for forms and paths on the learned potential PET-MAD, 14 runs (95 to 176 atoms): 2 to 2,318 s each on 8 vCPUs (AMD EPYC, Intel Xeon).", "search for forms and paths on the learned potential PET-MAD, 2 runs (175 to 177 atoms): 1,594 to 10,383 s each on 16 vCPUs (AMD EPYC).", "force constants on the learned potential PET-MAD, from which DFT's optimiser starts, 8 runs (175 to 176 atoms): 46 to 199 s each on 8 vCPUs (AMD EPYC, Intel Xeon).", "r²SCAN relaxations of forms, paths and saddles in the DFT code, 9 runs (175 to 176 atoms): 15 to 102 s each on one H100.", "r²SCAN single point, with a search for lower electronic states, in the DFT code, 7 runs (175 to 176 atoms): 60 to 83 s each on one H100.", "PBEsol stresses of the perfect crystal, for its lattice, in the DFT code (2 atoms): 13 s on 16 vCPUs (AMD EPYC).", "PBEsol single point, with a search for lower electronic states, in the DFT code, 4 runs (175 to 176 atoms): 26 to 36 s each on one H100.", "RPBE stresses of the perfect crystal, for its lattice, in the DFT code (2 atoms): 13 s on 16 vCPUs (AMD EPYC).", "RPBE single point, with a search for lower electronic states, in the DFT code, 5 runs (175 to 176 atoms): 27 to 37 s each on one H100.", "r²SCAN single point, with a search for lower electronic states, in the DFT code (176 atoms): 61 s on one H200.", "PBEsol single point, with a search for lower electronic states, in the DFT code (176 atoms): 31 s on one H200.", "r²SCAN relaxations of forms, paths and saddles in the DFT code, 8 runs (95 to 96 atoms): 336 to 754 s each on 8 vCPUs (AMD EPYC 9755).", "r²SCAN single point, with a search for lower electronic states, in the DFT code, 8 runs (95 to 96 atoms): 676 to 1,179 s each on 8 vCPUs (AMD EPYC, AMD EPYC 9755).", "PBEsol single point, with a search for lower electronic states, in the DFT code, 4 runs (95 to 96 atoms): 238 to 477 s each on 8 vCPUs (AMD EPYC, AMD EPYC 9755).", "RPBE single point, with a search for lower electronic states, in the DFT code, 4 runs (95 to 96 atoms): 251 to 551 s each on 8 vCPUs (AMD EPYC, AMD EPYC 9755)."]}